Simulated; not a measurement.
{"formula": "FrCuF5", "space_group": "Immm", "property": "magnetic ground state among collinear orders", "method": {"name": "r²SCAN", "program": "dft", "known_error": "On insulators without a U in our tests, it told rightly whether a magnet has a net moment or is an antiferromagnet in 124 of 135, missed measured ordered moments by 0.4 μB on average, and gave an order to 9 of 22 that really have none."}, "notes": ["The moments are spins alone, and a site's is that within a sphere whose radius is about 0.4 of its atom's shortest bond.", "The values with spin–orbit coupling rest on a further run, with no atom moved and the spins started along c. All the others leave it out.", "Nearly all the compounds of Fr from which the hull is built are copies of like elements' compounds, so a missing competing phase is likelier than usual."], "caution": "Some of these results are doubtful; see the notes after them.", "values": {"magnetic_order": "antiferromagnetic", "kind_of_order_is_decided_in_this_method": true, "net_moment_μB_per_formula_unit": 0.0, "site_moments_μB": {"Cu": [0.37, -0.37]}, "with_spin_orbit": {"sizes_of_spin_moments_μB": {"Cu": 0.36}}, "without_it_on_the_same_k_points": {"sizes_of_spin_moments_μB": {"Cu": 0.37}}, "list_of_orders": [{"order": "the ground state's order (spins opposed in all of the Cu–Cu pairs at 3.93 Å and none at 7.06 Å)", "energy_meV_per_magnetic_atom": -20}, {"order": "spins opposed in all of the Cu–Cu pairs at 3.93 Å and all at 7.06 Å", "energy_meV_per_magnetic_atom": -18.5}, {"order": "no moments", "energy_meV_per_magnetic_atom": 0}]}, "structure": {"cell": {"a": 3.929, "b": 7.058, "c": 8.531}, "sites": [["Fr", "2a", 0, 0, 0], ["Cu", "2c", 0.5, 0.5, 0], ["F", "2d", 0.5, 0, 0.5], ["F", "8l", 0, 0.1772, 0.355]], "relaxed_in": "r²SCAN", "starting_structure": "a guess, made by putting other elements into another crystal's structure, with its cell estimated from like compounds, by learned potentials and a fit to DFT's volumes"}, "ground_state": {"method": "r²SCAN", "program": "dft", "energy_above_hull_meV_per_atom": 4}, "notes_on_the_results": {"notes": ["By their coarse meshes of k-points, the list's energies can be several meV off.", "Spins are opposed in all of the Cu–Cu pairs at 3.93 Å. The spins form alternating (101) layers, 3.6 Å apart. The pairs that F bridges at over 140° are Cu–F–Cu at 3.93 Å (180°), all opposed.", "This is the lowest state found from eight collinear starts. The list's distances and energies, per Cu, are from rougher runs with fewer k-points, on the structure relaxed from parallel spins. With the full k-points, and relaxed only where that promised a gain, this state lies 28 meV per Cu below the state without moments. Relaxing this order promised next to no gain, so its structure is the one to which the parallel start relaxed. In the list, the state at 0 is a metal.", "Without a U, the gap in r²SCAN of a compound with moments on an open d shell can be several times too narrow."]}}